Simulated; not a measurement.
{"film": "amorphous InGaZnO₄ of low density (5.24 g/cm³)", "defect": "one H in an oxygen vacancy", "series": "Single H atoms in oxygen vacancies in amorphous InGaZnO₄ of low density (5.24 g/cm³), from site to site", "method": "Plane-wave PAW DFT in our DFT code, at the one k-point (¼, ¼, ¼) and at the film's own fixed lattice. r²SCAN found the structures, with the middle of a smooth cutoff at 330 eV in the searches and then at 540 eV. HSE06, DD-PBE0 and HISS are single points at those structures, at 510 eV. DD-PBE0 has 1/ε∞ = 0.307 of exact exchange, by the film's calculated ε∞, and HISS is a double range-separated hybrid. An even number of electrons was relaxed without spin, and then tested for a lower magnetic state in r²SCAN, but in the hybrids only at saddles with a narrow gap. \"HSE06, relaxed\" is no single point, but has each structure converged again in HSE06. At each charge DFT relaxed starting structures about the site, and for a full shell that stayed there a learned potential proposed more. The lowest form at the site was taken, which needn't be the lowest in the cell. Where hops were searched, it then settled, step by step, into any lower minimum that it reaches with its electrons kept, either over less than 0.2 eV or, if that minimum is no hop away, by a way no higher than its lowest hop. Values are for the settled form unless they say otherwise. Only forms with the H on metal were searched, and a hydroxyl beside trapped electrons may lie lower. Further electrons count as the defect's if a metal within 4.2 Å of the H has a good share of them, so their trap may be a new bond beside it. Some starts at −1 moved metals or an O by 1 to 3 Å to make room for one, and how fast such a form arises is unknown. The learned potential followed up only the first round of those starts, and only where that gave a new or lower form. A hop moves an O or H by over 1.5 Å to another site, or changes what an H is bonded to. It keeps any trapped electrons at every minimum and saddle on its way, and in r²SCAN has a barrier back of at least 0.15 eV. Its barrier is r²SCAN's highest saddle over the start, with no zero-point energy or correction for images. Where it has several, those within 0.1 eV of that one were tested too, and some lower ones, as where its prefactor is large. Its rate adds the waiting time over any of them that lengthens the wait by a quarter or more in some method. An untested one may still be the slowest. A rate is along that one way, and counts no time in any minimum but the start. A hop's end may fall further. A single hop may be undone, so these aren't the activation energies of diffusion. Climbing-image nudged elastic bands (NEBs) ran towards the likeliest neighbouring minima. A saddle was sought at each hump, and any that converged was relaxed down both sides, until saddles, or NEBs with no hump, joined the two ends, or a few rounds had run. The lowest hops found are given, with each sort of end in turn. Rates are from harmonic transition-state theory with quantum modes and no thermal expansion, times Skodje and Truhlar's tunnelling factor for a parabolic barrier. A prefactor is one saddle's rate divided by exp(−barrier/kT), so it includes the zero-point energy, which the barrier leaves out. Every method's rate has r²SCAN's prefactor, in which any other mode within 15 cm⁻¹ of zero counts as 15. The modes are the whole cell's, at the lower cutoff. Structures and charges are r²SCAN's. In, Ga and Zn count as bonded to O within 2.65, 2.35 and 2.5 Å, and to H within 2.45, 2.2 and 2.25. A bond to O is broken or made if it passes that by 0.15 Å on both sides. Coordinates are in Å from the O, the vacant site, the H or the middle of two H.", "film's_making": "The film is modelled by 8 cubic, periodic and stoichiometric cells of 168 atoms, with no surface and no hydrogen of their own. A learned potential cooled each from a melt, at 10 K/ps from 1,900 to 700 K, in a swollen box that it then released, which left it less dense, with wider voids. r²SCAN relaxed the cells to zero pressure, though a cube keeps a shear stress of about 1 GPa, and aged them: it put a vacancy (neutral, and +2) or a proton at each O, or a hydride beside each metal atom, relaxed, undid that and relaxed again, and kept any form that was over 0.04 eV lower with no O–O or metal–metal bond. A wider search can still find lower ones. A sputtered or ALD film isn't made so, and its structure may differ.", "known_errors": "At 34 sites r²SCAN's search was repeated with twice the effort and another seed. Of their 50 lowest barriers, 37 stayed within 0.05 eV. The rest moved by a median of 24%, and three several-fold, mostly as the defect began in another form. At the full cutoff and with opposite finite differences, 12 hops' r²SCAN prefactors moved by 0.08 of a decade (root mean square; 20%), but the harmonic approximation itself wasn't tested. Converged again in cells eight times as large, in r²SCAN at the lower cutoff, 61 barriers moved by 0.10 eV (root mean square; 12% of their mean), and most where the defect rearranges the film widely. Nine more had saddles whose filled level lay over r²SCAN's conduction edge or within 0.3 eV of it, and at least four of those ionised. Even with their electrons kept at the defect, the nine fell by 25% on average (17% in HSE06 at those structures), and two by over 75%. At the same structures, 31 r²SCAN barriers differed in VASP by 0.05 eV (root mean square; 6%). Against the RPA at the same structures, 36 barriers of defects with H were on average 12% lower in r²SCAN, and 7 to 8% in HSE06 and DD-PBE0, while HISS's scattered by 12%. For 24 of bare vacancies, the root mean square difference was 5% in HSE06 and DD-PBE0, 10% in r²SCAN and 14% in HISS.", "lab_check": "We found no measured barrier or rate that is known to be this defect's, so these values are unchecked. Models of films' anneals and transistors' drift that were built on like calculations have missed their tests against measurements.", "cell": {"atoms": "In24 Ga24 Zn24 O96", "side_Å": 13.43, "film's_density_g/cm³": 5.24}, "site": "cell 7, site 77 (InGaZn), an O that was chosen at random, apart from its cell's others", "charges": [{"charge": "+1", "start": {"vacant_O_site_in_the_perfect_film": {"its_metals_(and_how_many_O_each_has)": "Ga at 1.83 Å (4 O), Zn at 1.98 Å (4 O), In at 2.05 Å (4 O)", "Bader_charge_e": -1.3, "electron's_potential_energy_over_the_mean_at_O_eV": 0.33}, "hydrogen_is": "H on metal", "hydrogen": [{"nearest_O_Å": 2.77, "its_metals": "Ga at 1.58 Å (3 O)", "Bader_charge_e": -0.4}]}, "search": "48 relaxations at neighbouring places, 22 NEBs and 24 saddles", "hops": [{"hop": "H moves among the metals", "saddles_on_the_way": 3, "H_moves_Å": [2.83], "film's_change": {"furthest_move": "O by 2.40 Å", "move_over_0.5_Å": "5 O, 3 Ga and 3 Zn", "bonds_broken": "2 Ga–O and 4 Zn–O", "bonds_made": "4 Ga–O and 2 Zn–O"}, "saddle": {"its_unstable_mode_moves_most": "Ga", "hydrogen": [{"nearest_O_Å": 2.406, "its_metals": "Zn at 1.59 Å (2 O), Zn at 1.84 Å (4 O), Ga at 2.15 Å (3 O)", "Bader_charge_e": -0.43}], "atoms_within_3.5_Å_of_the_moving_H_xyz": "H 0.00 0.00 0.00; Zn -1.54 0.34 0.21; Zn 0.61 -1.48 -0.90; Ga 1.20 0.54 1.69; O 1.46 -1.25 1.45; O 2.16 -0.21 -1.55; O -1.94 1.50 -1.21; O 2.14 1.69 0.70; O -0.06 0.32 2.92; O -1.26 -2.75 -0.14; Zn -0.03 -1.80 2.58; O -2.96 -0.28 1.27; Ga 3.26 0.54 -0.29; O -0.14 -2.24 -2.57", "imaginary_wavenumber_cm⁻¹": 88}, "end": {"hydrogen_is": "H on metal", "hydrogen": [{"nearest_O_Å": 2.643, "its_metals": "Zn at 1.60 Å (2 O), Zn at 1.69 Å (3 O)", "Bader_charge_e": -0.4}]}, "end_over_the_start_eV": {"r²SCAN": 0.47, "HSE06": 0.56, "DD-PBE0": 0.6, "HISS": 0.67, "HSE06, relaxed": 0.54}, "barrier_eV": {"r²SCAN": 1.17, "HSE06": 1.28, "DD-PBE0": 1.32, "HISS": 1.41, "HSE06, relaxed": 1.28}, "barrier's_range_across_methods": {"eV": 0.24, "percent_of_their_mean": 18}, "zero-point_change_eV": -0.04, "rates": {"100 °C": {"prefactor_THz": 73.0, "log10_of_the_rate_per_second": {"r²SCAN": -1.9, "HSE06": -3.4, "DD-PBE0": -3.9, "HISS": -5.1, "HSE06, relaxed": -3.4}, "range_in_decades": 3.2, "H's_rate_over_D's": 1.0}, "250 °C": {"prefactor_THz": 67.0, "log10_of_the_rate_per_second": {"r²SCAN": 2.6, "HSE06": 1.5, "DD-PBE0": 1.2, "HISS": 0.3, "HSE06, relaxed": 1.5}, "range_in_decades": 2.3, "H's_rate_over_D's": 1.0}, "400 °C": {"prefactor_THz": 65.0, "log10_of_the_rate_per_second": {"r²SCAN": 5.1, "HSE06": 4.3, "DD-PBE0": 4.0, "HISS": 3.3, "HSE06, relaxed": 4.3}, "range_in_decades": 1.8, "H's_rate_over_D's": 1.0}}}, {"hop": "from H on metal to a hydroxyl", "saddles_on_the_way": 3, "H_moves_Å": [2.6], "film's_change": {"furthest_move": "In by 1.84 Å", "move_over_0.5_Å": "2 In, 2 Zn and 1 O", "bonds_broken": "3 In–O and 1 Zn–O", "bonds_made": "1 Zn–O"}, "saddle": {"its_unstable_mode_moves_most": "H", "hydrogen": [{"nearest_O_Å": 1.512, "its_metals": "Ga at 1.94 Å (3 O), In at 2.00 Å (3 O)", "Bader_charge_e": -0.08}], "atoms_within_3.5_Å_of_the_moving_H_xyz": "H 0.00 0.00 0.00; O -0.80 -0.32 -1.24; Ga 1.54 -0.77 0.90; In 0.16 1.85 0.74; Zn -0.86 -2.26 -0.40; Zn -0.33 1.58 -1.95; O 1.02 -2.37 0.04; O -1.41 2.44 -0.52; O 1.40 2.38 -0.92; O 3.18 -0.11 0.34; O -2.15 -2.21 1.05; Ga -2.46 -0.80 -1.99; O 1.41 -1.67 2.49", "imaginary_wavenumber_cm⁻¹": 1162}, "end": {"hydrogen_is": "a hydroxyl", "hydrogen": [{"nearest_O_Å": 0.984, "next_O_Å": 1.83, "between_those_O_Å": 2.71, "nearest_O's_metals": "Ga at 1.88 Å (4 O), Zn at 2.08 Å (5 O)", "Bader_charge_e": 0.6}], "trapped_electrons": {"in_a_bond_whose_level_is_mixed_with_r²SCAN's_highest_valence_state,_or_lies_under_it": "In with 3 O (and gains 0.62 e), Ga with 3 O (and gains 0.52 e)", "closest_of_those_metals": "In–Ga at 2.63 Å, against 3.57 in the perfect film"}}, "end_over_the_start_eV": {"r²SCAN": -0.37, "HSE06": -0.47, "DD-PBE0": -0.48, "HISS": -0.47, "HSE06, relaxed": -0.48}, "barrier_eV": {"r²SCAN": 1.41, "HSE06": 1.42, "DD-PBE0": 1.47, "HISS": 1.55, "HSE06, relaxed": 1.43}, "barrier's_range_across_methods": {"eV": 0.14, "percent_of_their_mean": 10}, "zero-point_change_eV": -0.07, "rates": {"100 °C": {"prefactor_THz": 63.0, "log10_of_the_rate_per_second": {"r²SCAN": -5.3, "HSE06": -5.4, "DD-PBE0": -6.0, "HISS": -7.2, "HSE06, relaxed": -5.5}, "range_in_decades": 1.9, "H's_rate_over_D's": 3.4}, "250 °C": {"prefactor_THz": 25.0, "log10_of_the_rate_per_second": {"r²SCAN": -0.2, "HSE06": -0.3, "DD-PBE0": -0.7, "HISS": -1.6, "HSE06, relaxed": -0.4}, "range_in_decades": 1.4, "H's_rate_over_D's": 2.1}, "400 °C": {"prefactor_THz": 17.0, "log10_of_the_rate_per_second": {"r²SCAN": 2.7, "HSE06": 2.6, "DD-PBE0": 2.3, "HISS": 1.6, "HSE06, relaxed": 2.5}, "range_in_decades": 1.1, "H's_rate_over_D's": 1.8}}}, {"hop": "from H on metal to a hydroxyl", "saddles_on_the_way": 3, "H_moves_Å": [3.15], "film's_change": {"furthest_move": "In by 1.90 Å", "move_over_0.5_Å": "1 In, 2 Zn and 1 O", "bonds_broken": "3 In–O and 2 Zn–O", "bonds_made": "2 Zn–O"}, "saddle": {"its_unstable_mode_moves_most": "H", "hydrogen": [{"nearest_O_Å": 1.619, "its_metals": "Ga at 1.91 Å (3 O), In at 2.15 Å (3 O)", "Bader_charge_e": -0.09}], "atoms_within_3.5_Å_of_the_moving_H_xyz": "H 0.00 0.00 0.00; O 0.80 0.15 1.40; Ga 0.36 -1.54 -1.08; In -1.17 1.08 -1.45; Zn 2.56 0.50 0.58; O 1.79 1.86 -0.67; O 0.12 -2.66 0.34; In 0.14 -1.68 2.16; O 1.87 -0.88 -1.88; O -1.84 2.16 0.15; O -1.73 -0.52 2.27; Zn -1.63 1.38 1.97; Zn 1.92 1.06 -2.48; O -0.13 2.64 2.26", "imaginary_wavenumber_cm⁻¹": 1169}, "end": {"hydrogen_is": "a hydroxyl", "hydrogen": [{"nearest_O_Å": 0.969, "next_O_Å": 2.29, "between_those_O_Å": 2.85, "nearest_O's_metals": "Zn at 2.06 Å (4 O), In at 2.16 Å (5 O), In at 2.22 Å (5 O)", "Bader_charge_e": 0.57}], "trapped_electrons": {"in_a_bond_whose_level_is_mixed_with_r²SCAN's_highest_valence_state,_or_lies_under_it": "In with 3 O (and gains 0.64 e), Ga with 3 O (and gains 0.52 e)", "closest_of_those_metals": "In–Ga at 2.71 Å, against 3.57 in the perfect film"}}, "end_over_the_start_eV": {"r²SCAN": -0.6, "HSE06": -0.78, "DD-PBE0": -0.8, "HISS": -0.87, "HSE06, relaxed": -0.78}, "barrier_eV": {"r²SCAN": 1.49, "HSE06": 1.52, "DD-PBE0": 1.59, "HISS": 1.67, "HSE06, relaxed": 1.53}, "barrier's_range_across_methods": {"eV": 0.18, "percent_of_their_mean": 12}, "zero-point_change_eV": -0.06, "rates": {"100 °C": {"prefactor_THz": 100.0, "log10_of_the_rate_per_second": {"r²SCAN": -6.1, "HSE06": -6.5, "DD-PBE0": -7.5, "HISS": -8.6, "HSE06, relaxed": -6.7}, "range_in_decades": 2.5, "H's_rate_over_D's": 3.5}, "250 °C": {"prefactor_THz": 41.0, "log10_of_the_rate_per_second": {"r²SCAN": -0.7, "HSE06": -1.0, "DD-PBE0": -1.7, "HISS": -2.5, "HSE06, relaxed": -1.1}, "range_in_decades": 1.8, "H's_rate_over_D's": 2.2}, "400 °C": {"prefactor_THz": 28.0, "log10_of_the_rate_per_second": {"r²SCAN": 2.3, "HSE06": 2.1, "DD-PBE0": 1.5, "HISS": 0.9, "HSE06, relaxed": 2.0}, "range_in_decades": 1.4, "H's_rate_over_D's": 1.8}}}]}], "note_on_the_runs": "A run of rough relaxations has up to four, with the time of all and the steps of the longest.", "run_times": ["rough r²SCAN relaxations of a search, in our DFT code, 18 runs (168 atoms): 302 to 657 s each on 8 vCPUs (AMD EPYC).", "rough r²SCAN bands, with their saddles and descents, in our DFT code, 22 runs (168 atoms): 220 to 1,906 s each on 8 vCPUs (AMD EPYC).", "r²SCAN saddle search and single point, in our DFT code, 3 runs (168 atoms): 355 to 521 s each on 8 vCPUs (AMD EPYC).", "single points in HSE06, DD-PBE0, HISS, with the search for lower states, in our DFT code, 6 runs (168 atoms): 41 to 54 s each on one H200.", "HSE06 saddle search and single point, in our DFT code, 3 runs (168 atoms): 33 to 38 s each on one H200.", "r²SCAN relaxation and single point, in our DFT code, 3 runs (168 atoms): 232 to 384 s each on 8 vCPUs (AMD EPYC).", "HSE06 relaxation and single point, in our DFT code, 3 runs (168 atoms): 23 to 25 s each on one H200.", "the whole cell's rough r²SCAN force constants, by finite differences, in our DFT code, 4 runs (168 atoms): 163 to 199 s each on one H200."]}